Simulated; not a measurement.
{"formula": "Fr2PbBr2Cl2", "space_group": "I4/mmm", "property": "Bader charges", "method": {"name": "r²SCAN+rVV10, with Bader's analysis of the density", "program": "our DFT code", "known_error": "In our tests on over 100 crystals, our DFT code's and VASP's mean charges of an element differed by 0.01 e in the median, and by about 0.3 e at most, in perchlorates, where our DFT code's match a calculation with all the electrons."}, "notes": ["A Bader charge is not an oxidation state: in a salt it's usually smaller, and in an alloy it also counts how the atoms share the space.", "Our own script averages the atoms' charges, and gives any maximum of the density on a bond between two like atoms of a non-metal or metalloid to those atoms.", "The values leave out spin–orbit coupling.", "The remaining notes are on the crystal's structure and ground state.", "Nearly all the compounds of Fr from which the hull is built are copies of like elements' compounds, so a missing competing phase is likelier than usual.", "Without spin–orbit coupling, the gap in r²SCAN+rVV10 of a halide of Tl or Pb is typically about 10% too narrow.", "With spin–orbit coupling a gap in r²SCAN+rVV10 is usually too narrow, so it needn't be nearer the real one than the gap without."], "structure": {"cell": {"a": 5.619, "c": 18.225}, "sites": [["Fr", "4e", 0, 0, 0.3634], ["Pb", "2a", 0, 0, 0], ["Br", "4e", 0, 0, 0.1646], ["Cl", "4c", 0, 0.5, 0]], "relaxed_in": "r²SCAN+rVV10", "starting_structure": "a guess, made by putting other elements into another crystal's structure, with its cell estimated from like compounds, by learned potentials and a fit to DFT's volumes"}, "values": {"mean_charges_e": {"Fr": 0.87, "Pb": 1.26, "Br": -0.76, "Cl": -0.74}, "mean_basin_volumes_Å3": {"Fr": 45.6, "Pb": 23.0, "Br": 47.3, "Cl": 32.7}}, "ground_state": {"method": "r²SCAN+rVV10", "program": "our DFT code", "energy_above_hull_meV_per_atom": 1, "magnetic_order": "none"}, "notes_on_the_results": {"notes": ["The basins leave out 5% of the cell, where the density is under 0.001 electrons per bohr³."]}, "run_times": {"this_property": ["Our DFT code, r²SCAN+rVV10 single point with Bader charges (7 atoms, 147 k-points): 43 s on 4 vCPUs (Intel Xeon)."]}}